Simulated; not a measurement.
{"reaction": "CrO2Cl2 + HCOOH → CrO2(HCOO)Cl + HCl", "what": "Protolysis in the gas: the HCOO of HCOOH takes the place of Cl on Cr, and that leaves with its H.", "abbreviations": {"HCOO": "formate"}, "about": "One reaction of two uncharged molecules in the gas. The first is a precursor for atomic layer or chemical vapour deposition, a fragment of one or the product of its earlier exchanges, and the other a co-reactant, etchant, by-product or radical that it may meet. Such reactions run where doses overlap, and are only analogues of those on a surface. The reaction was listed by rule, so the same pair may react faster in another way, and its molecules may never have been made. Each is taken as a monomer, though some, such as BH3 and many of Al's, dimerise. Formulas show which atoms are joined, and no multiple bonds.", "method": {"program": "PySCF 2.15.1, in Gaussian basis sets with density fitting. Elements beyond Kr have scalar-relativistic core potentials, and lighter ones no relativity.", "search": "The learned potential OrbMol-v2 searched each molecule's shapes, conformers and spins. It sought the path from random guesses with the bonds half made, and by drawing the free molecules together, and followed each saddle down on both sides. Isomers of one complex are taken to interconvert freely.", "structures": "The lowest few forms of each molecule and the lowest path's saddles were relaxed in ωB97X-D3(BJ), in def2-TZVP with def2-SVP on C and H. So were that path's intermediates, and the reactants' complex and the deepest one where the potential binds them by over 34 kJ/mol, in one whole spin. That functional also gave the harmonic vibrations (by finite differences), the dipoles, the Mayer bond orders and the Hirshfeld charges, whose free atoms are spherical, spin-restricted Hartree–Fock ones.", "energies": "Single points on those structures in def2-TZVPD, with no counterpoise correction. ωB97M-V is the main method, and each molecule has the spin that is lowest in it. Open shells are unrestricted, and so is a singlet saddle, pair's complex or molecule with a partly filled d shell, where ωB97X-D3(BJ) finds that lower. Those states were tested for stability only in that functional, from which the others start. The d⁰ molecules of Cr, Ru and Os were tested too, unless a doubt says otherwise, but are taken as open shells only where all four functionals prefer that by 8 kJ/mol or more, since exact exchange favours it. Other singlet molecules are restricted and untested. r²SCAN has no exact exchange, and usually puts barriers too low. Spin–orbit coupling is left out, but for the levels of free O, OH and halogen atoms, which are from separate first-order PBE0 runs in our DFT code.", "CCSD(T)": "On restricted Hartree–Fock orbitals with a frozen core, in def2-TZVPP, plus MP2's change on going to def2-QZVPP. It isn't extrapolated to a complete basis. Transition metals' outer s and p shells, and the d shells of Ga to Br and In to I, are correlated in these valence bases with no counterpoise correction, which overbinds their saddles and complexes (by up to 26 kJ/mol, or 39%, in a few tests in MP2).", "thermal_terms": "Ideal gases at 1 bar, of rigid rotors with unscaled harmonic vibrations, each in one conformer. The entropy of modes under about 100 cm⁻¹ is damped by Grimme's formula. All the methods share these terms.", "rates": "Transition-state theory from the free reactants over each saddle, with Eckart's tunnelling. That is in series with their meeting, as hard spheres 5 Å across, and with the products' parting, by detailed balance with such a meeting (or for a single product, with its falling apart at kT/h). They're forward rates, in the limit of high pressure, with any complex in a steady state. An error of 10 kJ/mol changes one eightfold at 300 °C. The shared entropies' error can be tenfold too, and isn't in the spread."}, "known_errors": ["Against measurements on small molecules, ωB97M-V missed three of our five marks. Its reaction enthalpies are off by 7 kJ/mol on average (8%) in 27 cases with no transition metal, which passed, and by 20 (24%) in 14 with one, which missed. Its 16 rates of abstraction are off threefold on average, which passed. Its 12 other rates are off twentyfold, and their changes between like cases by 106%, which missed. The worst are its only two of transition metals: Ti(NMe2)4 with NH3 is ten million times too slow, for no known reason, and Fe(CO)4 with H2, which changes spin, 20,000 times too fast. Its 20 activation energies are off by 7 kJ/mol (42%), which missed. In that order CCSD(T), which lacks that Ti case, is off by 6%, 16%, elevenfold, eightfold and 21%. Four more cases have no calculated rate. Nearly all the rates are of silanes and germanes, and none is of Mo, W, Ru, Rh or Ir, nor of an exchange between centres, a silylation, an addition to an oxo or a transfer of O.", "In 47 random cases with a rate, most of them small, a separate search from other random starts gave one over ten times higher in 1 (2%), by 300,000 times, and over ten times lower in 2.", "DFT refines only the potential's lowest saddle for a stage, unless that fails. "], "molecules": {"CrO2Cl2": {"spin": "singlet", "reacting_bonds": ["Cr–Cl 2.11 Å, order 1.05"], "charges_e": ["Cr +0.70"], "dipole_D": 0.34, "symmetry_number": 2}, "HCOOH": {"spin": "singlet", "reacting_bonds": ["H–O 0.97 Å, order 0.95"], "dipole_D": 1.52, "symmetry_number": 1}, "CrO2(HCOO)Cl": {"spin": "singlet", "reacting_bonds": ["Cr–O 1.78 Å, order 0.80; summed over that group's 2 donor atoms, 0.89"], "charges_e": ["Cr +0.77"], "dipole_D": 1.85, "symmetry_number": 1}, "HCl": {"spin": "singlet", "reacting_bonds": ["H–Cl 1.28 Å, order 0.99"], "dipole_D": 1.26, "symmetry_number": 1}}, "reaction_enthalpy_at_298_K_kJ_mol": {"ωB97M-V": 34.3, "PW6B95-D3(BJ)": 39.7, "PBE0-D3(BJ)": 40.6, "r²SCAN-D4": 34.2, "CCSD(T)": 31.4, "range": "9.2 kJ/mol, 26% of their mean size", "signs": "agree"}, "of_which_zero_point_kJ_mol": -12.5, "reaction_entropy_at_298_K_J_mol_K": -10.8, "ωB97M-V_reaction_free_energy_at_1_bar_kJ_mol": {"100 °C": 38.7, "200 °C": 40.1, "300 °C": 41.3, "400 °C": 42.5}, "paths": [{"whole_spin": "singlet", "tries": 192, "path": "The lowest found. A lower one may exist.", "stages": [{"saddle_between": "the reactants' complex and the products' complex, by descents in DFT", "imaginary_mode_cm-1": "249i", "enthalpy_over_the_free_reactants_at_298_K_kJ_mol": {"ωB97M-V": 58.3, "PW6B95-D3(BJ)": 61.6, "PBE0-D3(BJ)": 54.2, "r²SCAN-D4": 43.9, "CCSD(T)": 50.5, "range": "17.7 kJ/mol, 33% of their mean size", "signs": "agree"}, "of_which_zero_point_kJ_mol": -8.1, "entropy_at_298_K_J_mol_K": -174.1, "parting": ["Cr–Cl 2.67 Å, order 0.47", "H–O 1.35 Å, order 0.29"], "forming": ["Cr–O 1.90 Å, order 0.58; summed over that group's 2 donor atoms, 0.60", "H–Cl 1.43 Å, order 0.67"], "charge_on_the_first_reactants_atoms_e": 0.01, "structure_Å": "Cr 0.00 0.00 0.00; Cl -1.61 0.16 -2.12; Cl -0.32 2.13 -0.08; O 1.13 -0.39 -0.95; O 0.59 -0.05 1.41; O -1.08 -1.53 0.31; C -1.43 -2.52 -0.44; H -1.76 -3.41 0.13; O -1.43 -2.55 -1.67; H -1.49 -1.27 -2.09"}]}], "rates": {"°C": [100, 200, 300, 400], "log10_rate_constant_cm3_per_molecule_and_s": {"ωB97M-V": [-23.7, -21.8, -20.5, -19.6], "PW6B95-D3(BJ)": [-24.2, -22.2, -20.8, -19.9], "PBE0-D3(BJ)": [-23.1, -21.4, -20.2, -19.3], "r²SCAN-D4": [-21.7, -20.2, -19.2, -18.5], "CCSD(T)": [-22.6, -21.0, -19.8, -19.0], "range": [2.5, 2.0, 1.6, 1.4]}, "ωB97M-V_log10_chance_per_collision": [-14.3, -12.4, -11.2, -10.3], "ωB97M-V_limited_at_300_°C_by": "a saddle", "ωB97M-V_tunnelling_factor_at_the_highest_saddle": [1.0, 1.0, 1.0, 1.0]}, "run_times": ["search over shapes, conformers and spins, with the learned potential OrbMol-v2, 4 runs (2 to 8 atoms): 10 to 39 s each on 4 vCPUs (AMD EPYC).", "ωB97X-D3(BJ) relaxations and vibrations, and single points in four functionals, in PySCF, 4 runs (5 to 8 atoms): 191 to 3,736 s each on 8 vCPUs (AMD EPYC, Intel Xeon).", "ωB97X-D3(BJ) relaxations and vibrations, and single points in four functionals, in PySCF, 2 runs (2 to 5 atoms): 8 to 63 s each on 4 vCPUs (AMD EPYC).", "search for a reaction's path, with the learned potential OrbMol-v2, 2 runs (10 atoms): 241 to 434 s each on 16 vCPUs (AMD EPYC).", "ωB97X-D3(BJ) saddle search and vibrations, and single points in four functionals, in PySCF (10 atoms): 2,040 s on 8 vCPUs (AMD EPYC).", "CCSD(T) in a triple-zeta basis, and MP2 in that and a quadruple-zeta one, in PySCF, 2 runs (8 to 10 atoms): 1,234 to 2,809 s each on 16 vCPUs (AMD EPYC).", "CCSD(T) in a triple-zeta basis, and MP2 in that and a quadruple-zeta one, in PySCF (5 atoms): 278 s on 8 vCPUs (AMD EPYC).", "CCSD(T) in a triple-zeta basis, and MP2 in that and a quadruple-zeta one, in PySCF, 2 runs (2 to 5 atoms): 4 to 26 s each on 4 vCPUs (AMD EPYC)."]}